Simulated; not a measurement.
{"formula": "Ba6Tc2ON6", "space_group": "R-3", "property": "orbital make-up of the electronic states", "method": {"name": "r²SCAN, with Löwdin's projections of the states", "program": "our DFT code", "known_error": "In our tests on 61 crystals, our DFT code and VASP agreed within 0.05 eV on a centre and 1 point on a share nine times in ten, but another choice of orbitals often changes a share by 10 to 60% of itself, and typically moves a centre by 0.1 eV, or by 0.3 for an early metal's d and 0.7 for a metal's p."}, "notes": ["Our DFT code projects the states on free atoms' orbitals, made orthogonal by Löwdin's method, and our own script averages over energy, so counts and shares are approximate.", "A shell's centre is the mean energy of the middle 80% of its filled states, over all its element's atoms, and its marks are the means around their 10% and 90% points. Its count includes its share of the bonds, so a formally empty shell has one too.", "What a shell has below the lowest energy that is counted, as in the 2s bands of N, O and F, is left out, so its count can be short.", "Energies are from the Fermi level, and states are counted down to −12 eV, or −17 for Ba 5p. A shell may have gaps between its marks, so its centre is a mean and needn't be a level. Weight in a distant band can pull a mark far out, and the centre too.", "Densities of states are of both spins, and are converged to about 5%, except beside narrow peaks and in dips. Those at the Fermi level are averaged over about 0.1 eV, so beside a steep edge they take in its tail.", "The rest of the states lies in shells that aren't named, such as most elements' outer s, or in no orbital, as between the atoms. Most metals' empty p shells aren't projected on, so their neighbours' counts and shares take in part of that weight.", "The empty d shell of Ba is projected on for the shares, and not for the counts.", "The d shell of Ba is wide enough to take in part of the neighbours' states, so its weight at the Fermi level can be too high.", "These states are calculated without spin–orbit coupling, which would split Ba 5p.", "The remaining notes are on the crystal's structure and ground state.", "r²SCAN can give a metal moments that are too large, or that the real one lacks, and can choose the wrong order."], "caution": "The crystal's structure or ground state is in some doubt; see the notes after the results.", "structure": {"cell": {"a": 8.12, "c": 17.305}, "sites": [["Ba", "18f", 0.0162, 0.4296, 0.7489], ["Tc", "6c", 0, 0, 0.2509], ["O", "3a", 0, 0, 0], ["N", "18f", 0.0052, 0.2246, 0.2481]], "relaxed_in": "r²SCAN", "starting_structure": "a guess, made by putting other elements into another crystal's structure, and relaxing or resizing it with learned potentials"}, "values": {"filled_shells": {"Ba 5p": {"electrons_per_atom": 5.9, "centre_eV": -13.91, "lower_mark_eV": -14.9, "upper_mark_eV": -13.4}, "Tc 4d": {"electrons_per_atom": 5.0, "centre_eV": -4.56, "lower_mark_eV": -5.9, "upper_mark_eV": -1.8}, "O 2p": {"electrons_per_atom": 5.3, "centre_eV": -3.8, "lower_mark_eV": -3.9, "upper_mark_eV": -3.5}, "N 2p": {"electrons_per_atom": 4.2, "centre_eV": -3.88, "lower_mark_eV": -5.7, "upper_mark_eV": -2.7}}, "states_at_the_fermi_level_per_eV_per_atom": 0.39, "mean_states_per_eV_per_atom_in_ranges_from_the_fermi_level": {"−1.5 to 0 eV": 0.088, "−0.3 to 0 eV": 0.22, "0 to 0.3 eV": 0.46, "0 to 1.5 eV": 0.5}, "shares_at_the_fermi_level_percent": {"Tc 4d": 43, "N 2p": 30, "Ba 5d": 22, "the rest": 4}, "states_at_the_fermi_level_per_eV_per_atom_of_its_element": {"Ba 5d": 0.22, "Tc 4d": 1.24, "O 2p": 0.028, "N 2p": 0.29}}, "ground_state": {"method": "r²SCAN", "program": "our DFT code", "energy_above_hull_meV_per_atom": 3, "magnetic_order": "ferromagnetic"}, "notes_on_the_results": {"notes": ["Within 1.5 eV of the Fermi level the density of states, per eV and atom and averaged over about 0.1 eV, is highest (0.84) at +0.40 eV. It stays above half of that from +0.08 to +0.88 eV. Unaveraged, it is under 0.002, as in a gap or a very light band, from about −1.67 to −0.87 eV.", "The remaining notes are on the crystal's structure and ground state.", "A distortion to a lower symmetry strains the crystal by up to 0.3% and shifts atoms by up to 0.02 Å, which is averaged out in the structure that is given.", "The ground state's Fermi level lies about 0.9 eV above a gap of about 0.8 eV, with 2 electrons between them for every 15 atoms."]}, "run_times": {"this_property": ["Our DFT code, r²SCAN single point with density of states, 2 runs (15 atoms, 6×6×6 k-mesh, 10×10×10 k-mesh for the density of states, spin-polarised): 5.4 to 5.7 min each on 16 vCPUs (Intel Xeon).", "Of these, the runs added for the analysis of the shells (methods run: r²SCAN) used 90 vCPU-minutes.", "Of these, the runs added for the analysis of the Fermi level (methods run: r²SCAN) used 87 vCPU-minutes.", "A calculation may also rest on runs that weren't added for it."]}}